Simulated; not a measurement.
{"formula": "Ra2CaPoO6", "space_group": "Fm-3m", "property": "effective masses", "method": {"name": "r²SCAN without spin–orbit coupling or phonons, as the bare bands' conductivity masses, averaged over each edge's carriers at 300 K", "program": "The DFT code and BoltzTraP2 26.3.1", "known_error": "In our tests against HSE06 with spin–orbit coupling, r²SCAN's mean masses were 8% off for the electrons of 12 semiconductors and 13% off for the holes of nine, which were mostly too light."}, "notes": ["The distance to the next band is the least at one k-point, among the states within 0.1 eV of the edge.", "Spin–orbit coupling on its heavy atoms can change the masses markedly.", "The remaining notes are on the crystal's structure and ground state.", "Nearly all the compounds of Po and Ra from which the hull is built are copies of like elements' compounds, so a missing competing phase is likelier than usual."], "caution": "The crystal's structure or ground state is in some doubt; see the notes after the results.", "values": {"electron_mass_mₑ": 0.48, "electron_density_of_states_mass_mₑ": 0.46, "effective_density_of_conduction_states_at_300_K_per_cm3": 7.7e+18, "conduction_bottom_at": "Γ", "distance_to_the_next_conduction_band_eV": 3.71, "hole_mass_mₑ": 2.6, "hole_density_of_states_mass_mₑ": 10, "effective_density_of_valence_states_at_300_K_per_cm3": 8.2e+20, "valence_top_at": "Γ", "distance_to_the_next_valence_band_eV": 0.0}, "structure": {"cell": {"a": 8.681}, "sites": [["Ra", "8c", 0.25, 0.25, 0.25], ["Ca", "4a", 0, 0, 0], ["Po", "4b", 0.5, 0.5, 0.5], ["O", "24e", 0.2644, 0, 0]], "relaxed_in": "r²SCAN", "starting_structure": "a guess, made by putting other elements into another crystal's structure, with its cell estimated from like compounds, by learned potentials and a fit to DFT's volumes"}, "ground_state": {"method": "r²SCAN", "program": "dft", "energy_above_hull_meV_per_atom": 0, "magnetic_order": "none"}, "notes_on_the_results": {"notes": ["Three bands meet at the valence top, to within 5 meV.", "The remaining notes are on the crystal's structure and ground state.", "Spin–orbit coupling narrows the gap in r²SCAN little, if at all. In our tests on such compounds of Pb, Bi or Po, that gap was typically 20 to 30% narrower than HSE06's, which may itself be too wide."]}, "run_times": {"this_property": ["r²SCAN single point with band energies, 4 runs (10 atoms, 4×4×4 k-mesh): from 6 s (bands at 2 k-points) to 35 s (bands at 142 k-points) on 4 vCPUs (Intel Xeon), summing to 67 s.", "r²SCAN single point with band energies, 2 runs (10 atoms, 4×4×4 k-mesh, bands at 320 k-points): 15 s each on 16 vCPUs (Intel Xeon).", "BoltzTraP2, band interpolation and Boltzmann transport (10 atoms, 7 bands, 248 irreducible k-points): 18 s on 4 vCPUs (Intel Xeon).", "Together these used 14 vCPU-minutes."]}}